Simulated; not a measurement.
{"material": "I4/mmm NbPd₃(001) on Cmc2₁ Sr₂Nb₂O₇(010)", "family": "metals on semiconductors and insulators", "design": {"substrate": "Sr2Nb2O7", "film": "NbPd3", "fit": 1}, "method": "One abrupt interface between two stoichiometric slabs in vacuum, at 0 K, with the film strained to the substrate. Indices are on the axes of each space group's standard setting. Each crystal was relaxed beforehand in r²SCAN+rVV10 in VASP. The learned potential PET-MAD ranked its faces and endings, and with D3 chose the arrangement, and but for magnetic metals and some other magnets set the film's thinning and inner displacements and each slab's far face, which DFT holds as they are. r²SCAN+rVV10 in our DFT code (PAW, 480 eV, dipole correction) relaxed up to 6 Å on each side of the interface, and the same atoms of each slab alone, for up to three pairs of endings. The values are those of the pair with the highest work of separation less the cost of its two cuts, which is the potential's less what the bare slabs gain in DFT. Band edges are those of the unstrained bulk crystals in HSE06, plus any spin–orbit shift, lined up by the atoms' potentials in each slab's middle, and followed to the interface along any field there. The spin–orbit shifts of Sr₂Nb₂O₇ are from r²SCAN in VASP. For Sr₂Nb₂O₇, VASP's first run ended with a residual of over 0.02 in its density, so the shifts are a second's, which left the kinetic energy's density unmixed.", "check_against_measurements": {"summary": "The barriers were compared with published measurements on 249 pairs, whatever face was measured and with a pair's two barriers related by its measured gap, and were 0.45 eV off for electrons and 0.53 for holes (root mean square), with the largest misses on wide gaps. Their differences between two substrates under one metal beat predicting none, though for electrons only narrowly without the gaps of over 5 eV, but those between two metals on one substrate didn't: they were 0.44 eV off against 0.38, though 70% of those measured at 0.2 eV or more had the right sign. The works were compared with those of 62 pairs, mostly from liquid drops on ceramics or glass and then raised by 28% (the median by which the solid metals' calculated surface energies exceed their liquids' measured surface tensions), and were 0.76 J/m² too high on average, most of all on nitrides, SiC and diamond, and their differences were worse than predicting none (1.04 against 0.54 J/m²). The dipole is unchecked. Where two metals' barriers were calculated to differ by 0.65 eV or more, the measured difference was typically a third of that, so a ranking of metals is the calculation's, and may not hold in real contacts. The 25 electron barriers that were calculated at 0.6 eV or less, with 1.5 eV or more for holes, were 0.5 eV too low on average. About a fifth of the library was added after this comparison: most of its magnets, ordered alloys and semimetals, every crystal of over 24 atoms, and those with Pr, Nd or a noble gas. Eleven electron barriers with those metals, seven of them Cr's, were then 0.77 eV off, or 0.43 without Cr on BN, which was 2.2 eV too low. Three more were stopped unfinished.", "properties": {"electron barrier": {"bar": "missed, with an error in a change of substrate of 0.63 eV, against a bar of 0.40 and 1.31 for predicting no change", "least_change_taken_as_resolved": "0.65 eV"}, "hole barrier": {"bar": "missed, with an error in a change of substrate of 0.80 eV, against a bar of 0.40 and 1.71 for predicting no change", "least_change_taken_as_resolved": "0.8 eV"}}, "failed": {"a barrier's change between two metals on one substrate": "an error of 0.44 eV, against a bar of 0.40 and 0.38 for predicting no change", "work of separation": "an error in a change of 1.04 J/m², against a bar of 0.45 and 0.54 for predicting no change"}}, "known_limit": "Against measurements of liquid metals on crystals with a gap, this method's works of separation did worse than predicting no change. They are those of ideal, clean faces, and can be many times the measured ones, above all on diamond, SiC and nitrides. Our DFT code often warns that a k-mesh, which is shifted off Γ, lacks the crystal's symmetry. For 107 bulk crystals with that warning, the HSE06 gaps were within 0.1 eV of VASP's. Its effect on the slabs is untested.", "warnings": ["Nothing tests how far the two crystals would react in time, or whether this interface could be grown. Other faces, endings or oxygen contents can give very different values."], "caution": "Some of these results are doubtful; see the notes after them.", "substrate": {"formula": "Sr2Nb2O7", "space_group": "Cmc2_1", "lattice_lengths_A": [3.961, 26.652, 5.713], "face": "(010)", "cells_in_the_ending": 1, "outer_planes_before_relaxing": "SrO, O at 0.4 Å, Nb at 1.4 Å, O at 1.7 Å", "on_the_relaxed_bare_face": "each element's outermost atom lies at a depth of 0.0 Å for O, 0.7 Å for Sr and 1.3 Å for Nb", "hse06_gap_eV": 4.16, "r2scan_rvv10_gap_without_spin_orbit_coupling_eV": 3.18, "spin_orbit_coupling_included": true, "bare_ionisation_energy_eV": 7.71, "bare_electron_affinity_eV": 3.55}, "film": {"formula": "NbPd3", "space_group": "I4/mmm", "lattice_lengths_A": [3.896, 3.896, 7.995], "face": "(001)", "cells_in_the_ending": 1, "outer_planes_before_relaxing": "NbPd, Pd₂ at 2.0 Å", "on_the_relaxed_bare_face": "each element's outermost atom lies at a depth of 0.0 Å for Pd and 0.1 Å for Nb", "note": "The lattice lengths are the unstrained crystal's, and the bare levels the strained film's.", "bare_work_function_eV": 4.82}, "fit": "3 cells of NbPd₃(001) on 2 of Sr₂Nb₂O₇(010), with [100] along [100], in 45.3 Å² and 124 atoms; the film is strained by +1.7% and −2.2% in the plane and +0.5% along its normal", "values": {"electron_barrier_eV": 0.03, "hole_barrier_eV": 4.13, "work_of_separation_J_per_m2": 1.89, "shortest_distance_across_A": 1.96, "interface_dipole_eV": 1.24}, "standard_errors": {"electron_barrier_eV": 0.2, "hole_barrier_eV": 0.2, "interface_dipole_eV": 0.2}, "definitions": {"electron_barrier_eV": "The substrate's conduction edge less the Fermi level.", "hole_barrier_eV": "The Fermi level less the substrate's valence edge.", "work_of_separation_J_per_m2": "The energy to part the interface into two relaxed slabs, with the film still strained.", "shortest_distance_across_A": "The shortest distance between an atom of the substrate and one of the film.", "interface_dipole_eV": "How far joining raises the film's levels against the substrate's, from where a common vacuum level puts them.", "standard_errors": "Rough allowances for tied endings, a field in a slab, charge in r²SCAN's bands or a semimetal's gap on the k-mesh. They aren't statistical, and leave out the method's own error."}, "search": ["the learned potential PET-MAD, with D3's dispersion, relaxed 32 placings of 2 pairs of endings, and has a work of separation of 2.05 J/m² for this one", "Sr₂Nb₂O₇ ends, before relaxing and in one cell of its face, in SrO, O at 0.4 Å, Nb at 1.4 Å, O at 1.7 Å", "NbPd₃ ends, before relaxing and in one cell of its face, in NbPd, Pd₂ at 2.0 Å"], "other_endings": ["in the same DFT with NbPd₃ ending in Pd₂, NbPd at 2.0 Å, which ranks 1.07 J/m² behind: electron barrier 0.19 eV, hole barrier 3.97 eV, dipole +0.65 eV and work of separation 0.82 J/m², with a bare work function of 4.40 eV for NbPd₃ and Pd–O nearest across (its joined cell's furthest atom, of Sr, moved 0.54 Å; less sure, for charge in r²SCAN's own bands)"], "bonding": "shortest distance across 1.96 Å (Nb–O, the film's atom first); contacts within 1.17 times their covalent radii and 0.7 Å of both atoms' shortest: Nb–O 8.8 per nm² at 1.96–2.08 Å, Pd–Sr 2.2 per nm² at 3.14 Å, Pd–Nb 4.4 per nm² at 3.36 Å", "structure": {"cell_A": [[3.961, 0.0, 0.0], [0.0, 11.426, 0.0], [0.0, 0.0, 50.4]], "symbols": "O Sr O Nb O O O Nb Sr O O O O Sr Nb O O O Nb O Sr O O Sr O Nb O O O Nb Sr O O O O Sr Nb O O O Nb O Sr O O Sr O Nb O O O Nb Sr O O O O Sr Nb O O O Nb O Sr O O Sr O Nb O O O Nb Sr O O O O Sr Nb O O O Nb O Sr O Pd Pd Nb Pd Pd Pd Nb Pd Pd Pd Nb Pd Pd Pd Nb Pd Pd Pd Nb Pd Pd Pd Nb Pd Pd Pd Nb Pd Pd Pd Nb Pd Pd Pd Nb Pd", "substrate_atoms": 88, "positions_from_the_learned_potential_A": [[0.0, 1.04, 7.07], [1.98, 2.41, 7.75], [0.0, 3.89, 7.44], [0.0, 5.46, 8.34], [1.98, 11.38, 8.72], [0.0, 1.75, 9.75], [0.0, 4.61, 10.29], [0.01, 2.88, 11.2], [1.99, 0.02, 11.35], [1.98, 2.99, 11.44], [0.0, 1.42, 12.54], [0.0, 4.28, 12.96], [1.98, 0.14, 14.05], [1.98, 2.87, 14.13], [0.0, 0.01, 14.3], [0.0, 1.74, 15.22], [0.0, 4.56, 15.72], [1.98, 2.88, 16.78], [0.0, 2.69, 17.08], [0.0, 1.18, 18.09], [1.98, 5.35, 18.25], [3.96, 3.9, 18.49], [1.98, 1.04, 20.33], [0.0, 2.5, 20.58], [1.98, 4.04, 20.74], [1.98, 5.55, 21.75], [0.0, 0.03, 22.05], [1.98, 1.7, 23.1], [1.98, 4.6, 23.6], [1.98, 2.86, 24.52], [3.96, 0.02, 24.7], [0.0, 3.0, 24.77], [1.98, 1.42, 25.87], [1.98, 4.28, 26.28], [0.0, 0.2, 27.45], [0.0, 3.0, 27.6], [1.98, 0.18, 27.49], [1.98, 1.7, 28.75], [1.98, 4.53, 29.0], [3.96, 2.97, 30.21], [1.99, 2.97, 30.61], [1.98, 1.1, 31.36], [0.01, 5.9, 30.52], [1.98, 4.74, 31.5], [0.0, 6.76, 7.07], [1.98, 8.12, 7.75], [0.0, 9.6, 7.44], [0.0, 11.17, 8.34], [1.98, 5.67, 8.72], [0.0, 7.46, 9.75], [0.0, 10.32, 10.29], [0.01, 8.59, 11.2], [1.99, 5.73, 11.35], [1.98, 8.71, 11.44], [0.0, 7.14, 12.54], [0.0, 9.99, 12.96], [1.98, 5.86, 14.05], [1.98, 8.59, 14.13], [0.0, 5.72, 14.3], [0.0, 7.45, 15.22], [0.0, 10.27, 15.72], [1.98, 8.6, 16.78], [0.0, 8.4, 17.08], [0.0, 6.89, 18.09], [1.98, 11.07, 18.25], [3.96, 9.61, 18.49], [1.98, 6.76, 20.33], [0.0, 8.21, 20.58], [1.98, 9.75, 20.74], [1.98, 11.26, 21.75], [0.0, 5.74, 22.05], [1.98, 7.41, 23.1], [1.98, 10.31, 23.6], [1.98, 8.58, 24.52], [3.96, 5.73, 24.7], [0.0, 8.71, 24.77], [1.98, 7.14, 25.87], [1.98, 9.99, 26.28], [0.0, 5.87, 27.47], [3.96, 8.66, 27.38], [1.98, 5.77, 27.53], [1.98, 7.4, 28.7], [1.98, 10.33, 29.0], [0.0, 8.76, 30.02], [1.99, 8.74, 30.24], [1.98, 7.34, 31.54], [0.0, 0.06, 30.36], [1.98, 9.86, 31.83], [3.96, 0.91, 43.33], [1.98, 10.43, 43.33], [1.98, 0.91, 41.47], [3.96, 10.43, 41.46], [1.98, 10.43, 39.45], [3.96, 0.91, 39.43], [3.96, 10.43, 37.42], [1.98, 0.89, 37.45], [0.0, 0.93, 35.46], [1.98, 10.46, 35.38], [1.98, 1.09, 33.32], [3.95, 10.56, 33.43], [3.96, 8.53, 43.33], [1.98, 6.62, 43.33], [1.98, 8.53, 41.47], [3.96, 6.62, 41.46], [1.98, 6.62, 39.45], [3.96, 8.53, 39.43], [3.96, 6.64, 37.45], [1.98, 8.55, 37.41], [3.96, 8.56, 35.37], [1.98, 6.61, 35.47], [1.98, 8.42, 33.32], [3.96, 6.56, 33.58], [3.96, 4.72, 43.33], [1.98, 2.81, 43.33], [1.98, 4.72, 41.47], [3.96, 2.81, 41.46], [1.98, 2.81, 39.45], [3.96, 4.72, 39.43], [3.96, 2.8, 37.47], [1.98, 4.72, 37.47], [0.0, 4.69, 35.51], [1.98, 2.81, 35.48], [1.98, 4.61, 33.42], [3.96, 2.83, 33.44]], "relaxed_positions_A": [[0.0, 1.04, 7.07], [1.98, 2.41, 7.75], [0.0, 3.89, 7.44], [0.0, 5.46, 8.34], [1.98, 11.38, 8.72], [0.0, 1.75, 9.75], [0.0, 4.61, 10.29], [0.01, 2.88, 11.2], [1.99, 0.02, 11.35], [1.98, 2.99, 11.44], [0.0, 1.42, 12.54], [0.0, 4.28, 12.96], [1.98, 0.14, 14.05], [1.98, 2.87, 14.13], [0.0, 0.01, 14.3], [0.0, 1.74, 15.22], [0.0, 4.56, 15.72], [1.98, 2.88, 16.78], [0.0, 2.69, 17.08], [0.0, 1.18, 18.09], [1.98, 5.35, 18.25], [3.96, 3.9, 18.49], [1.98, 1.04, 20.33], [0.0, 2.5, 20.58], [1.98, 4.04, 20.74], [1.98, 5.55, 21.75], [0.0, 0.03, 22.05], [1.98, 1.7, 23.1], [1.98, 4.6, 23.6], [1.98, 2.86, 24.52], [3.96, 0.02, 24.7], [0.0, 3.0, 24.77], [1.98, 1.42, 25.87], [1.98, 4.28, 26.28], [0.0, 0.17, 27.44], [0.0, 3.02, 27.62], [1.98, 0.18, 27.46], [1.98, 1.68, 28.72], [1.98, 4.52, 29.02], [3.96, 2.87, 30.19], [1.98, 2.98, 30.68], [1.98, 1.09, 31.37], [-0.0, 5.94, 30.55], [1.98, 4.72, 31.51], [0.0, 6.76, 7.07], [1.98, 8.12, 7.75], [0.0, 9.6, 7.44], [0.0, 11.17, 8.34], [1.98, 5.67, 8.72], [0.0, 7.46, 9.75], [0.0, 10.32, 10.29], [0.01, 8.59, 11.2], [1.99, 5.73, 11.35], [1.98, 8.71, 11.44], [0.0, 7.14, 12.54], [0.0, 9.99, 12.96], [1.98, 5.86, 14.05], [1.98, 8.59, 14.13], [0.0, 5.72, 14.3], [0.0, 7.45, 15.22], [0.0, 10.27, 15.72], [1.98, 8.6, 16.78], [0.0, 8.4, 17.08], [0.0, 6.89, 18.09], [1.98, 11.07, 18.25], [3.96, 9.61, 18.49], [1.98, 6.76, 20.33], [0.0, 8.21, 20.58], [1.98, 9.75, 20.74], [1.98, 11.26, 21.75], [0.0, 5.74, 22.05], [1.98, 7.41, 23.1], [1.98, 10.31, 23.6], [1.98, 8.58, 24.52], [3.96, 5.73, 24.7], [0.0, 8.71, 24.77], [1.98, 7.14, 25.87], [1.98, 9.99, 26.28], [-0.0, 5.85, 27.49], [3.96, 8.65, 27.38], [1.98, 5.76, 27.54], [1.98, 7.44, 28.67], [1.98, 10.37, 29.05], [-0.0, 8.79, 30.02], [1.98, 8.79, 30.23], [1.98, 7.31, 31.46], [-0.0, 0.16, 30.26], [1.98, 9.79, 31.93], [3.96, 0.85, 43.31], [1.98, 10.37, 43.31], [1.98, 0.85, 41.45], [3.96, 10.37, 41.43], [1.98, 10.37, 39.42], [3.96, 0.85, 39.41], [3.96, 10.39, 37.38], [1.98, 0.82, 37.42], [-0.0, 0.86, 35.4], [1.98, 10.4, 35.33], [1.98, 0.98, 33.34], [3.96, 10.5, 33.33], [3.96, 8.47, 43.31], [1.98, 6.56, 43.31], [1.98, 8.47, 41.45], [3.96, 6.56, 41.43], [1.98, 6.56, 39.42], [3.96, 8.47, 39.41], [3.96, 6.58, 37.45], [1.98, 8.5, 37.4], [3.96, 8.51, 35.39], [1.98, 6.56, 35.51], [1.98, 8.2, 33.28], [3.96, 6.49, 33.64], [3.96, 4.66, 43.31], [1.98, 2.76, 43.31], [1.98, 4.66, 41.45], [3.96, 2.76, 41.43], [1.98, 2.75, 39.42], [3.96, 4.66, 39.41], [3.96, 2.72, 37.44], [1.98, 4.65, 37.46], [-0.0, 4.62, 35.53], [1.98, 2.73, 35.45], [1.98, 4.59, 33.46], [3.96, 2.81, 33.38]], "largest_force_eV_per_A": 0.051}, "notes_on_the_results": {"warnings": ["The Fermi level has reached r²SCAN's own conduction band, whose carriers hold it back, so the barriers are less sure. The edges are read just behind the relaxed atoms.", "The joined cell has rearranged, moving an atom of Sr in Sr₂Nb₂O₇ by 1.4 Å, and another search could end elsewhere.", "The comparison with measurements had no search of the whole zone, and took every spin–orbit shift from r²SCAN, so it doesn't test how the edges of Sr₂Nb₂O₇ are found here."]}, "run_times": ["structure search with the learned potential PET-MAD and D3 (124 atoms): 324 s on 16 vCPUs (AMD EPYC).", "r²SCAN+rVV10 potentials and edges of a bulk crystal in our DFT code (22 atoms): 8 s on 16 vCPUs (AMD EPYC).", "HSE06 band edges of a bulk crystal in our DFT code (22 atoms): 18 s on 60 vCPUs (AMD EPYC).", "r²SCAN+rVV10 relaxation of a slab in our DFT code, 5 runs (36 to 124 atoms): 49 to 608 s each on 16 vCPUs (AMD EPYC, Intel Xeon).", "r²SCAN+rVV10 single point of a slab in our DFT code, 5 runs (36 to 124 atoms): 27 to 803 s each on 16 vCPUs (AMD EPYC, Intel Xeon).", "HSE06 band edges of Sr₂Nb₂O₇, at listed points and over the zone, in our DFT code (22 atoms): 27 s on 16 vCPUs (AMD EPYC)."]}